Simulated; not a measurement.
{"property": "local vibrational modes of a defect", "host": "α-quartz SiO₂", "formula": "SiO2", "defect": "B on a site of Si paired with Mg on a site of Si", "symbol": "B_Si–Mg_Si", "charge": "-1", "space_group_of_the_host": "P3_221", "series": ["Local modes of B on a site of Si paired with another defect, in α-quartz SiO₂", "Local modes of B_Si–Mg_Si in α-quartz SiO₂, by charge", "Local modes of B_Si–Mg_Si(-1) across hosts"], "method": "Every value is calculated by DFT, and not measured, in the plane-wave PAW program VASP 6.6.1, and is in the meta-GGA r²SCAN unless it's under another method's name. The cell has 72 sites, on the lattice of r²SCAN in our DFT code, with one mean-value k-point, a cutoff of 500 eV and the PAW files B_GW, Mg, O_GW_new and Si. Its charge has a uniform background, and its forces no correction for that. Each run began with a rough one in PBEsol, from neutral atoms, whose mismatch in charge can set off a BRMIX warning there. The form and spin that it starts from were the lowest at this charge in HSE06, in a search of many sites, shapes and spins in our DFT code, on an earlier build, in which this charge is stable for some Fermi levels. That leaves out states whose carrier spreads into the host's bands. Such a search misses a lower form in about 4% of cases. r²SCAN relaxed that start, and moved the light atom (B#1) by ±0.02 Å along three axes. The other force constants began as the perfect supercell's in r²SCAN, with guessed springs for new bonds. Those that a local mode needs were then calculated, by further moves along it, until at least 95% of it lay along calculated moves. That analysis is by our own code. To compare methods, the screened hybrid HSE06 and the GGAs PBEsol and RPBE were each set to relax the defect in that cell, and to move it there along the highest of those modes, up to three (only the highest of a degenerate set), allowing for a small change in their shape. All keep that one lattice. Each method's own would change its values. There is no dispersion term, spin–orbit coupling, temperature or zero-point expansion of the lattice.", "lab_check": "For modes of heavier atoms, r²SCAN passed a check against 45 measured lines in semiconductors, with none in an oxide. It found no mode for one. Its harmonic values of the rest were 2.0% off on average and 9% at worst, and its changes between defects in one host were 8% off, with the right sign in 269 of the 270 that were over 3%. HSE06 was about 2% off, and PBEsol and RPBE 3 to 4% too low. Over both H and heavier atoms, 45 isotope shifts were 4.6% off. Most of the measured lines were read in abstracts, reviews and tables, and no mode in a gap of the host's bands was among them.", "known_error": "In 95 defects in oxides, nitrides and other crystals with wide gaps, a cell of about twice this size changed local modes by 0.5% on average and 2.6% at most, but for one that relaxed otherwise. A 2×2×2 k-mesh changed those of about 120 defects by 0.2% on average and 3% at most. Harder PAW files at 950 eV changed 115 defects' modes by 0.5% on average and 7% at most. Moving every atom changed three defects' by at most 0.2%. A mode near a band's edge can count as local in one cell and not in another, and one can be missed if it's weakly localised, above all in a gap, or if it lies mostly on a displaced neighbour. Under 1,000 cm⁻¹ HSE06's values, which come from its forces, are now and then rough. ", "definitions": "A local mode here lies outside the perfect crystal's phonon bands (over 1% above their top, or in a gap and 2.5% clear of them), and has at least 30% of its kinetic energy on the light atoms and their neighbours. The defect's other atoms may have modes of their own, which are given apart, and only where they were calculated and lie over 2% above the bands. The point group is that of the atoms within about 3 Å of the defect, to 0.05 Å. Modes that it makes degenerate are given as one, at their mean, since the cell's shape and its k-points can split them, and can lower the point group too. Wavenumbers are harmonic unless they're called anharmonic, and are for each element's commonest isotope. Whether a mode shows in infrared absorption or Raman scattering isn't calculated. A light atom's force constants and own wavenumbers are with every other atom held, along its three principal axes, and aren't lines of a spectrum. Its quartiles are those of the wavenumbers among which its kinetic energy along that axis is shared once all atoms move. Inside the host's bands these are rough, since they rest mostly on the perfect crystal's force constants, and are no sharp lines. A small v is a vacancy.", "notes": ["In the search this charge was stable over less than 0.15 eV of Fermi levels in HSE06, so it may not occur in equilibrium."], "structure_in_r²SCAN": {"shape": "One O lies between the sites, with 1 O at 1.57 Å, 1 Si at 1.83 Å and 1 Mg at 1.93 Å. One Mg lies on a 4-fold site of Si, with 4 O at 1.84 to 2.01 Å. One B lies 0.69 Å from a 4-fold site of Si, with 3 O at 1.36 to 1.37 Å. A 2-fold site of O is empty, 1.75 Å from the O, 1.69 Å from the Mg and 2.31 Å from the B.", "point_group": "C1", "atoms_Å": {"B#1": "0.000 0.000 0.000", "O#2": "0.917 -0.077 -0.999", "O#3": "-0.827 -1.060 0.206", "O#4": "-0.148 1.128 0.758", "O#5": "-1.584 -0.255 -3.063", "Mg#6": "-3.019 0.663 -2.163", "Si#7": "0.711 2.381 1.321", "Si#8": "1.882 0.472 -2.167", "Si#9": "-1.829 -1.694 1.316"}, "largest_force_left_eV/Å": 0.009}, "electrons_in_r²SCAN": {"net_spin_μB": 0, "least_gap_within_one_spin_at_the_k_point_eV": 3.9, "energies_of_other_net_spins_above_it_unrelaxed_eV": {"2 μB": 2.53}}, "top_of_the_host's_phonon_bands_in_r²SCAN": "1226 cm⁻¹, from the force constants of a perfect cell of 144 sites. Those lack the long-range field of the longest longitudinal optical waves, which may lie higher, or in a gap. Without that field a gap among the optical bands can also close, and a mode in it then isn't listed.", "local_modes": [{"r²SCAN_wavenumber_cm⁻¹": 1381, "degeneracy": 1, "lies": "13% above the host's phonon bands", "shares_of_its_kinetic_energy": {"B#1": 0.55, "O#2": 0.26, "O#3": 0.09}, "moves_for_a_longest_of_1": {"B#1": "-0.74 -0.24 0.63", "O#2": "0.38 0.03 -0.42", "O#3": "0.21 0.24 -0.10", "O#4": "0.03 -0.06 -0.06"}, "changes_of_bonds_with_those_moves": {"B#1–O#2": 1.51, "B#1–O#3": -1.06, "B#1–O#4": -0.32}, "direction_of_B#1's_move": "51° from the c axis", "isotopes_in_r²SCAN": [{"change": "¹⁰B in place of ¹¹B at B#1", "wavenumber_cm⁻¹": 1420, "shift_cm⁻¹": 38.4}, {"change": "¹⁸O in place of ¹⁶O at O#2", "wavenumber_cm⁻¹": 1368, "shift_cm⁻¹": -13.3}], "by_method_cm⁻¹": {"r²SCAN": 1381, "HSE06": 1407, "PBEsol": 1369, "RPBE": 1343}, "methods'_range_as_%_of_their_mean": 4.7}, {"r²SCAN_wavenumber_cm⁻¹": 1360, "degeneracy": 1, "lies": "11% above the host's phonon bands", "shares_of_its_kinetic_energy": {"B#1": 0.55, "O#4": 0.17, "O#3": 0.14, "O#2": 0.04}, "moves_for_a_longest_of_1": {"B#1": "-0.11 -0.90 -0.42", "O#2": "-0.15 0.01 0.18", "O#3": "0.25 0.31 -0.11", "O#4": "0.02 0.40 0.24"}, "changes_of_bonds_with_those_moves": {"B#1–O#2": -0.51, "B#1–O#3": -1.12, "B#1–O#4": 1.43}, "direction_of_B#1's_move": "65° from the c axis", "isotopes_in_r²SCAN": [{"change": "¹⁰B in place of ¹¹B at B#1", "wavenumber_cm⁻¹": 1397, "shift_cm⁻¹": 37.5}], "by_method_cm⁻¹": {"r²SCAN": 1360, "HSE06": 1386, "PBEsol": 1347, "RPBE": 1321}, "methods'_range_as_%_of_their_mean": 4.8}, {"r²SCAN_wavenumber_cm⁻¹": 927, "degeneracy": 1, "lies": "in the gap between the host's phonon bands, from 861 to 1062 cm⁻¹", "shares_of_its_kinetic_energy": {"O#4": 0.25, "Si#7": 0.23, "B#1": 0.18, "O#2": 0.11, "Si#8": 0.11, "O#3": 0.05}, "moves_for_a_longest_of_1": {"B#1": "0.35 -0.65 -0.68", "O#2": "0.37 0.36 -0.41", "O#3": "-0.20 0.16 0.36", "O#4": "-0.61 -0.73 -0.24", "Si#7": "0.37 0.54 0.28", "Si#8": "-0.29 -0.15 0.37", "Si#9": "0.08 0.02 -0.12"}, "changes_of_bonds_with_those_moves": {"B#1–O#2": -0.24, "B#1–O#3": -0.14, "B#1–O#4": 0.28}, "isotopes_in_r²SCAN": [{"change": "¹⁰B in place of ¹¹B at B#1", "wavenumber_cm⁻¹": 935, "shift_cm⁻¹": 7.4}], "by_method_cm⁻¹": {"r²SCAN": 927, "HSE06": 936, "PBEsol": 906, "RPBE": 895}, "methods'_range_as_%_of_their_mean": 4.4}, {"r²SCAN_wavenumber_cm⁻¹": 895, "degeneracy": 1, "lies": "in the gap between the host's phonon bands, from 861 to 1062 cm⁻¹, but so near them that the longest longitudinal optical waves, which the cell lacks, may reach it", "shares_of_its_kinetic_energy": {"Si#9": 0.28, "O#3": 0.23, "B#1": 0.16, "Si#8": 0.12, "O#2": 0.09}, "moves_for_a_longest_of_1": {"B#1": "0.72 0.59 -0.35", "O#2": "0.32 0.07 -0.52", "O#3": "0.59 0.37 -0.71", "O#4": "-0.06 0.14 0.21", "Si#7": "-0.07 -0.16 -0.10", "Si#8": "-0.32 -0.15 0.43", "Si#9": "-0.54 -0.35 0.54"}, "changes_of_bonds_with_those_moves": {"B#1–O#2": -0.12, "B#1–O#3": 0.2}, "isotopes_in_r²SCAN": [{"change": "¹⁰B in place of ¹¹B at B#1", "wavenumber_cm⁻¹": 901, "shift_cm⁻¹": 6.3}]}], "light_atoms_in_r²SCAN": [{"atom": "B#1", "neighbours_Å": {"O#2": 1.359, "O#3": 1.36, "O#4": 1.367}, "principal_axes": [{"axis": "0.73 0.48 -0.48", "force_constant_eV/Å²": 54.0, "own_wavenumber_cm⁻¹": 1154, "quartiles_cm⁻¹": [890, 1380, 1380]}, {"axis": "-0.13 0.79 0.60", "force_constant_eV/Å²": 51.2, "own_wavenumber_cm⁻¹": 1124, "quartiles_cm⁻¹": [930, 1360, 1360]}, {"axis": "-0.67 0.38 -0.64", "force_constant_eV/Å²": 14.2, "own_wavenumber_cm⁻¹": 592, "quartiles_cm⁻¹": [590, 650, 650]}]}], "bonds_by_method_Å": {"mean from B#1 to O#2, O#3 and O#4": {"r²SCAN": 1.362, "HSE06": 1.358, "PBEsol": 1.366, "RPBE": 1.373}}, "host_crystal": {"primitive_cell_Å": ["4.9192 0.0000 0.0000", "-2.4596 4.2602 0.0000", "0.0000 0.0000 5.4160"], "supercell_matrices": {"72 sites": [[-1, -2, -1], [1, 2, -1], [2, 0, -1]]}}, "run_times": ["r²SCAN relaxation, force constants and local modes, in VASP, in the small cell (72 atoms): 2,400 s on 16 vCPUs (AMD EPYC).", "HSE06 relaxation and displacements, in VASP, in the small cell (72 atoms): 4,765 s on 16 vCPUs (AMD EPYC).", "PBEsol relaxation and displacements, in VASP, in the small cell (72 atoms): 410 s on 16 vCPUs (AMD EPYC).", "RPBE relaxation and displacements, in VASP, in the small cell (72 atoms): 605 s on 16 vCPUs (AMD EPYC).", "r²SCAN single point at another spin, in VASP, in the small cell (72 atoms): 106 s on 16 vCPUs (AMD EPYC)."]}